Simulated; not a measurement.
{"material": "amorphous Sb₂₅Si₇Se₅₅.₁Te₁₂.₉", "family": "chalcogenide glasses", "design": {"Ge": 0, "As": 0, "Sb": 25, "Si": 7, "Ga": 0, "chalcogens": {"Se": 81, "Te": 19}}, "nominal_atomic_percent": {"Sb": 25, "Si": 7, "Se": 55.08, "Te": 12.92}, "method": "One small cell of this glass. Two learned potentials were used, both NEPs fitted to r²SCAN-D3. The second is the first, fitted further with 1,739 structures of Sb with S, Se or Te. The second quenched this cell from the melt, at the density of its own larger glasses. The first's quench, which is also among the runs, only gave the glass's own record its density. r²SCAN-D3 in the DFT code relaxed the atoms without spin, with the volume held, and HSE06 was run on the result. A gap lies between a cell's highest filled and lowest empty levels at Γ. The gap without tail states leaves about four orbitals per hundred atoms out of each band. The formation energy is from the elements' crystals, with no correction. The quench is many orders of magnitude faster than any real melt's, and the glass has no hydrogen or pores, so a deposited film may be denser or lighter. This composition may crystallise or unmix when it is really melted. The potentials' structures are approximate, which can leave the gaps a little too narrow, and the second's haven't been compared with measurements. No glass with Sb and without Ge was compared with measurements.", "check_against_measurements": "None of these values has been checked against measurements.", "atoms_in_the_cell": {"Sb": 20, "Se": 44, "Si": 5, "Te": 11}, "shows_crystalline_order": false, "formation_energy_ev_per_atom": -0.184, "r2scan_gap_ev": null, "r2scan_gap_without_tail_states_ev": 1.611, "hse06_gap_ev": null, "hse06_gap_without_tail_states_ev": 2.02, "relaxation": {"converged": true, "largest_force_left_ev_per_angstrom": 0.031}, "structure_from_the_learned_potential": {"cubic_cell_side_angstrom": 13.637, "positions_angstrom": {"Sb": [[4.479, 2.857, 2.228], [0.365, 13.006, 5.851], [5.912, 12.186, 2.631], [3.296, 2.818, 12.183], [1.328, 3.113, 8.005], [8.569, 0.001, 0.488], [7.372, 5.503, 2.831], [4.202, 8.418, 0.336], [1.663, 10.197, 3.004], [9.501, 4.457, 6.013], [13.297, 7.491, 10.649], [11.744, 10.721, 10.428], [7.449, 11.963, 6.508], [7.357, 7.635, 6.198], [3.696, 5.734, 8.129], [0.851, 1.702, 1.295], [1.357, 12.191, 11.791], [8.788, 2.534, 10.364], [6.357, 10.195, 9.812], [12.917, 1.792, 10.891]], "Se": [[12.104, 0.263, 8.751], [6.978, 11.604, 0.321], [7.306, 0.76, 2.636], [5.545, 10.369, 7.361], [9.599, 1.908, 6.802], [2.013, 3.584, 2.697], [1.597, 12.789, 3.526], [11.478, 8.512, 9.08], [0.534, 11.16, 9.559], [11.945, 2.366, 1.838], [10.533, 12.227, 1.543], [13.229, 1.917, 5.575], [1.987, 4.818, 9.915], [7.651, 10.924, 4.14], [8.872, 4.125, 1.135], [9.494, 10.432, 7.242], [3.096, 10.708, 0.865], [9.009, 7.05, 4.242], [2.07, 4.739, 6.19], [2.935, 7.169, 2.304], [12.75, 13.342, 12.466], [3.862, 1.037, 0.473], [6.187, 8.679, 2.258], [9.228, 8.988, 12.038], [3.58, 9.87, 4.746], [5.366, 6.909, 10.07], [2.37, 8.052, 8.444], [10.678, 2.564, 12.09], [4.526, 2.893, 8.716], [12.831, 9.419, 12.576], [7.745, 7.43, 13.005], [5.178, 6.51, 5.175], [5.163, 4.877, 0.412], [7.697, 3.496, 4.426], [6.845, 2.19, 12.152], [0.825, 3.438, 12.947], [4.025, 10.187, 11.0], [12.373, 3.961, 8.351], [2.348, 7.118, 12.239], [8.009, 5.558, 11.603], [11.664, 5.987, 11.99], [2.644, 13.431, 7.08], [7.941, 5.602, 7.742], [10.713, 7.726, 1.503]], "Si": [[3.447, 8.028, 10.456], [7.2, 4.158, 13.244], [11.783, 2.018, 7.376], [4.507, 8.113, 3.657], [11.065, 7.972, 12.909]], "Te": [[5.871, 2.005, 6.825], [13.289, 9.462, 5.736], [12.943, 5.414, 4.065], [6.216, 12.998, 10.239], [2.606, 0.686, 10.385], [8.91, 13.327, 9.835], [13.179, 7.189, 2.001], [12.348, 6.928, 6.306], [10.869, 10.576, 5.085], [11.313, 0.33, 3.205], [4.017, 0.794, 5.14]]}}, "structure_relaxed_by_dft": {"cubic_cell_side_angstrom": 13.637, "positions_angstrom": {"Sb": [[4.267, 2.155, 2.41], [0.389, 12.895, 5.65], [6.213, 12.42, 2.435], [3.207, 2.579, 12.251], [1.199, 3.265, 7.844], [8.939, 13.419, 0.3], [6.998, 5.451, 3.149], [4.451, 8.401, 0.582], [1.935, 10.27, 3.011], [9.382, 4.106, 5.671], [0.218, 7.441, 10.471], [11.678, 10.638, 10.207], [7.53, 12.282, 6.395], [7.738, 7.512, 6.43], [3.495, 5.97, 7.959], [0.578, 1.373, 1.277], [1.292, 12.161, 11.699], [8.789, 2.609, 10.574], [6.483, 10.284, 9.716], [12.87, 1.917, 10.88]], "Se": [[12.089, 0.26, 8.825], [7.101, 11.561, 0.143], [7.748, 0.882, 2.346], [5.791, 10.533, 7.259], [9.558, 1.703, 6.744], [1.882, 2.959, 2.957], [1.923, 12.927, 3.541], [11.181, 8.378, 9.127], [0.551, 10.975, 9.477], [11.812, 2.033, 2.022], [10.698, 11.856, 1.548], [13.279, 1.794, 5.543], [1.736, 4.961, 9.815], [7.706, 11.057, 4.144], [8.705, 4.37, 1.417], [9.64, 10.964, 7.203], [3.391, 10.772, 0.91], [8.961, 6.863, 4.222], [2.092, 4.897, 6.042], [3.014, 7.268, 2.531], [12.703, 13.387, 12.333], [3.721, 0.664, 0.34], [6.301, 8.676, 2.444], [9.35, 8.106, 11.111], [3.684, 10.017, 4.899], [5.753, 7.699, 9.68], [2.472, 8.435, 8.25], [10.688, 2.654, 12.259], [4.297, 3.16, 8.907], [12.704, 9.415, 12.334], [7.6, 7.608, 12.948], [5.305, 6.71, 5.507], [4.895, 4.287, 0.97], [7.078, 3.351, 4.753], [6.916, 2.158, 12.384], [0.773, 3.254, 13.088], [4.187, 10.616, 10.926], [12.219, 3.968, 8.061], [2.542, 7.499, 11.893], [6.838, 5.607, 11.963], [12.402, 5.919, 12.054], [2.527, 12.821, 7.172], [8.316, 5.339, 7.723], [10.225, 7.751, 1.007]], "Si": [[3.678, 8.523, 10.194], [7.002, 4.063, 13.63], [11.738, 1.876, 7.303], [4.612, 8.216, 3.9], [11.11, 7.72, 12.548]], "Te": [[5.791, 1.643, 7.641], [13.129, 9.667, 6.091], [13.273, 6.259, 3.705], [6.04, 13.508, 9.952], [2.471, 0.667, 10.287], [8.784, 13.427, 10.013], [12.469, 8.363, 2.19], [12.452, 7.013, 6.252], [10.776, 10.467, 4.89], [11.431, 13.478, 3.371], [4.188, 0.329, 5.614]]}}, "notes_on_the_results": {"why_null": "Values of r2scan_gap_ev and hse06_gap_ev that aren't known to be sound are left out."}, "run_times": ["the first learned potential's quench at 0.5 K/ps in LAMMPS, 4 melts to a run, 4 runs (399 to 401 atoms): 5,718 to 6,233 s each on 4 vCPUs (AMD EPYC).", "the second learned potential's quench at 0.5 K/ps in LAMMPS, 16 melts to a run: 4,526 s on 16 vCPUs (Intel Xeon).", "the second learned potential's quench of small cells in LAMMPS, 6 cells to a run: 129 s on 8 vCPUs (AMD EPYC).", "r²SCAN-D3 relaxation of the atoms in the DFT code, 6 cells to a run: 740 s on 16 vCPUs (Intel Xeon).", "HSE06 single point, 6 cells to a run: 264 s on 16 vCPUs (Intel Xeon).", "r²SCAN-D3 single point, 6 cells to a run: 87 s on 16 vCPUs (AMD EPYC)."]}